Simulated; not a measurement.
{"material": "C2/m CuAl(10-1) on P-1 In₄Sn₃O₁₂(001)", "family": "metals on semiconductors and insulators", "design": {"substrate": "In4Sn3O12", "film": "CuAl", "fit": 1}, "method": "One abrupt interface between two stoichiometric slabs in vacuum, at 0 K, with the film strained to the substrate. Indices are on the axes of each space group's standard setting. Each crystal was relaxed beforehand in r²SCAN+rVV10 in VASP. The learned potential PET-MAD ranked its faces and endings, and with D3 chose the arrangement, and but for magnetic metals and some other magnets set the film's thinning and inner displacements and each slab's far face, which DFT holds as they are. r²SCAN+rVV10 in our DFT code (PAW, 480 eV, dipole correction) relaxed up to 6 Å on each side of the interface, and the same atoms of each slab alone, for up to three pairs of endings. The values are those of the pair with the highest work of separation less the cost of its two cuts, which is the potential's less what the bare slabs gain in DFT. Band edges are those of the unstrained bulk crystals in HSE06, plus any spin–orbit shift from r²SCAN in VASP, lined up by the atoms' potentials in each slab's middle, and followed to the interface along any field there.", "check_against_measurements": {"summary": "The barriers were compared with published measurements on 249 pairs, whatever face was measured and with a pair's two barriers related by its measured gap, and were 0.45 eV off for electrons and 0.53 for holes (root mean square), with the largest misses on wide gaps. Their differences between two substrates under one metal beat predicting none, though for electrons only narrowly without the gaps of over 5 eV, but those between two metals on one substrate didn't: they were 0.44 eV off against 0.38, though 70% of those measured at 0.2 eV or more had the right sign. The works were compared with those of 62 pairs, mostly from liquid drops on ceramics or glass and then raised by 28% (the median by which the solid metals' calculated surface energies exceed their liquids' measured surface tensions), and were 0.76 J/m² too high on average, most of all on nitrides, SiC and diamond, and their differences were worse than predicting none (1.04 against 0.54 J/m²). The dipole is unchecked. Where two metals' barriers were calculated to differ by 0.65 eV or more, the measured difference was typically a third of that, so a ranking of metals is the calculation's, and may not hold in real contacts. The 25 electron barriers that were calculated at 0.6 eV or less, with 1.5 eV or more for holes, were 0.5 eV too low on average. About a fifth of the library was added after this comparison: most of its magnets, ordered alloys and semimetals, every crystal of over 24 atoms, and those with Pr, Nd or a noble gas. Eleven electron barriers with those metals, seven of them Cr's, were then 0.77 eV off, or 0.43 without Cr on BN, which was 2.2 eV too low. Three more were stopped unfinished.", "properties": {"electron barrier": {"bar": "missed, with an error in a change of substrate of 0.63 eV, against a bar of 0.40 and 1.31 for predicting no change", "least_change_taken_as_resolved": "0.65 eV"}, "hole barrier": {"bar": "missed, with an error in a change of substrate of 0.80 eV, against a bar of 0.40 and 1.71 for predicting no change", "least_change_taken_as_resolved": "0.8 eV"}}, "failed": {"a barrier's change between two metals on one substrate": "an error of 0.44 eV, against a bar of 0.40 and 0.38 for predicting no change", "work of separation": "an error in a change of 1.04 J/m², against a bar of 0.45 and 0.54 for predicting no change"}}, "known_limit": "Against measurements of liquid metals on crystals with a gap, this method's works of separation did worse than predicting no change. They are those of ideal, clean faces, and can be many times the measured ones, above all on diamond, SiC and nitrides.", "warnings": ["Only those faces of In₄Sn₃O₁₂ that have small cells were tried, so it may have one of lower energy.", "In₄Sn₃O₁₂ is an ordered cell, which stands for a crystal whose mixed atoms are usually disordered.", "Nothing tests how far the two crystals would react in time, or whether this interface could be grown. Other faces, endings or oxygen contents can give very different values."], "caution": "Some of these results are doubtful; see the notes after them.", "substrate": {"formula": "In4Sn3O12", "space_group": "P-1", "lattice_lengths_A": [6.178, 6.266, 12.492], "face": "(001)", "cells_in_the_ending": 1, "outer_planes_before_relaxing": "InO₂, SnO at 0.7 Å, O at 1.5 Å, InO at 1.9 Å", "on_the_relaxed_bare_face": "each element's outermost atom lies at a depth of 0.0 Å for O, 0.4 Å for In and 1.2 Å for Sn", "hse06_gap_eV": 2.78, "r2scan_rvv10_gap_without_spin_orbit_coupling_eV": 1.78, "spin_orbit_coupling_included": true, "bare_ionisation_energy_eV": 8.27, "bare_electron_affinity_eV": 5.49}, "film": {"formula": "CuAl", "space_group": "C2/m", "lattice_lengths_A": [11.932, 4.062, 6.834], "face": "(10-1)", "cells_in_the_ending": 1, "outer_planes_before_relaxing": "CuAl, Al at 0.5 Å, Cu₃Al at 1.3 Å, Al at 2.1 Å", "on_the_relaxed_bare_face": "each element's outermost atom lies at a depth of 0.0 Å for Al and 0.2 Å for Cu", "note": "The lattice lengths are the unstrained crystal's, and the bare levels the strained film's.", "bare_work_function_eV": 4.45}, "fit": "2 cells of CuAl(10-1) on 2 of In₄Sn₃O₁₂(001), with [010] along [110], in 76.4 Å² and 232 atoms; the film is strained by −0.6% and −3.4% in the plane and +1.6% along its normal", "values": {"electron_barrier_eV": -0.96, "hole_barrier_eV": 3.74, "work_of_separation_J_per_m2": 2.73, "shortest_distance_across_A": 1.77, "interface_dipole_eV": -0.08}, "standard_errors": {"work_of_separation_J_per_m2": 0.07, "electron_barrier_eV": 0.98, "hole_barrier_eV": 0.98, "interface_dipole_eV": 0.97, "shortest_distance_across_A": 0.01}, "definitions": {"electron_barrier_eV": "The substrate's conduction edge less the Fermi level.", "hole_barrier_eV": "The Fermi level less the substrate's valence edge.", "work_of_separation_J_per_m2": "The energy to part the interface into two relaxed slabs, with the film still strained.", "shortest_distance_across_A": "The shortest distance between an atom of the substrate and one of the film.", "interface_dipole_eV": "How far joining raises the film's levels against the substrate's, from where a common vacuum level puts them.", "standard_errors": "Rough allowances for tied endings, a field in a slab, charge in r²SCAN's bands or a semimetal's gap on the k-mesh. They aren't statistical, and leave out the method's own error."}, "search": ["the learned potential PET-MAD, with D3's dispersion, relaxed 126 placings of 9 pairs of endings, and has a work of separation of 2.99 J/m² for this one", "In₄Sn₃O₁₂ ends, before relaxing and in one cell of its face, in InO₂, SnO at 0.7 Å, O at 1.5 Å, InO at 1.9 Å", "CuAl ends, before relaxing and in one cell of its face, in CuAl, Al at 0.5 Å, Cu₃Al at 1.3 Å, Al at 2.1 Å"], "other_endings": ["in the same DFT with In₄Sn₃O₁₂ ending in SnO₂, InO at 0.6 Å, O at 1.4 Å, InO at 1.9 Å, which ranks 0.01 J/m² behind: electron barrier −0.53 eV, hole barrier 3.31 eV, dipole −0.41 eV and work of separation 2.59 J/m², with a bare ionisation energy of 8.17 eV for In₄Sn₃O₁₂ and Al–O nearest across (its joined cell's furthest atom, of O, moved 2.43 Å; less sure, for charge in r²SCAN's own bands, a negative barrier, a rearranged joined cell and the start of a reaction or of mixing)", "in the same DFT with In₄Sn₃O₁₂ ending in SnO₂, InO at 0.6 Å, O at 1.4 Å, InO at 1.9 Å and CuAl ending in Al, CuAl at 0.9 Å, Al at 1.3 Å, Cu₃Al at 2.1 Å, which ranks 0.03 J/m² behind: electron barrier −0.95 eV, hole barrier 3.73 eV, dipole −0.12 eV and work of separation 2.58 J/m², with a bare ionisation energy of 8.17 eV for In₄Sn₃O₁₂, a bare work function of 4.32 eV for CuAl and Al–O nearest across (its joined cell's furthest atom, of O, moved 1.48 Å; less sure, for charge in r²SCAN's own bands, a negative barrier, a rearranged joined cell, a rearranged bare slab and the start of a reaction or of mixing)", "another pair of endings ties with the first, in this ranking or in the potential's alone, so its values could have come first"], "bonding": "shortest distance across 1.77 Å (Al–O, the film's atom first); contacts within 1.17 times their covalent radii and 0.7 Å of both atoms' shortest: Al–O 11.8 per nm² at 1.77–2.03 Å, Cu–O 1.3 per nm² at 2.25 Å, Cu–Sn 3.9 per nm² at 2.53–2.85 Å, Cu–In 5.2 per nm² at 2.60–2.91 Å", "structure": {"cell_A": [[5.167, 6.184, 0.0], [-7.189, 6.184, 0.0], [0.0, 0.0, 50.4]], "symbols": "O O In Sn O O In O O Sn O O In O In O Sn O O O O Sn O In O In O O Sn O O In O O Sn In O O O O In Sn O O In O O Sn O O In O In O Sn O O O O Sn O In O In O O Sn O O In O O Sn In O O O O In Sn O O In O O Sn O O In O In O Sn O O O O Sn O In O In O O Sn O O In O O Sn In O O O O In Sn O O In O O Sn O O In O In O Sn O O O O Sn O In O In O O Sn O O In O O Sn In O O Al Cu Al Cu Cu Al Cu Al Cu Al Al Cu Al Cu Cu Al Cu Al Cu Al Al Cu Al Cu Cu Al Cu Al Cu Al Al Cu Al Cu Cu Al Cu Al Cu Al Al Cu Al Cu Cu Al Cu Al Cu Al Al Cu Al Cu Cu Al Cu Al Cu Al Al Cu Al Cu Cu Al Cu Al Cu Al Al Cu Al Cu Cu Al Cu Al Cu Al", "substrate_atoms": 152, "positions_from_the_learned_potential_A": [[-2.74, 11.33, 6.52], [-5.38, 6.7, 6.78], [2.72, 6.0, 6.91], [1.92, 2.3, 7.7], [-3.28, 8.29, 7.33], [1.47, 4.24, 7.85], [-0.52, 5.46, 8.14], [0.37, 1.51, 8.72], [3.3, 6.16, 8.99], [-2.54, 8.14, 9.24], [-2.2, 10.11, 9.59], [-4.52, 8.65, 9.7], [2.34, 4.61, 10.0], [0.51, 5.73, 10.21], [-5.87, 7.65, 11.06], [-1.85, 7.93, 11.17], [-0.62, 4.43, 11.53], [3.56, 5.1, 11.65], [1.22, 3.58, 11.7], [-4.33, 7.72, 12.65], [-6.66, 6.21, 12.7], [-2.49, 6.87, 12.8], [-2.26, 9.63, 13.25], [2.75, 3.62, 13.31], [2.53, 5.56, 14.08], [-5.51, 6.76, 14.39], [1.41, 2.71, 14.66], [-1.88, 7.4, 14.73], [-0.5, 3.19, 15.17], [-0.28, 5.2, 15.54], [-3.45, 9.75, 15.79], [3.54, 5.77, 15.98], [-4.48, 7.01, 16.3], [0.32, 2.93, 17.05], [-4.79, 8.86, 17.11], [0.42, 5.59, 17.59], [2.31, 4.69, 17.76], [-1.66, 6.21, 17.77], [-5.54, 7.51, 18.66], [-3.33, 9.03, 18.67], [-1.44, 8.13, 18.84], [3.76, 4.86, 19.32], [-0.33, 4.61, 19.38], [-2.72, 6.71, 20.13], [-4.57, 7.95, 20.45], [2.43, 3.97, 20.64], [0.27, 2.34, 20.89], [0.49, 4.35, 21.26], [-5.32, 6.32, 21.7], [-2.43, 11.01, 21.77], [-1.69, 6.97, 22.04], [-3.55, 8.16, 22.35], [-3.77, 10.1, 23.12], [1.24, 4.09, 23.18], [-4.7, 6.85, 23.63], [0.48, 1.33, 23.73], [3.3, 6.0, 23.78], [-2.26, 10.2, 24.8], [-4.56, 8.65, 24.78], [0.64, 3.13, 24.87], [0.85, 5.9, 25.4], [4.83, 6.1, 25.32], [-1.58, 7.95, 26.12], [-3.43, 9.22, 26.45], [3.6, 5.33, 26.95], [1.36, 3.64, 26.85], [1.57, 5.66, 27.31], [-4.27, 7.61, 27.7], [-0.31, 6.01, 28.03], [0.8, 1.87, 28.0], [-2.43, 9.44, 28.29], [2.25, 5.28, 29.19], [-2.73, 11.39, 29.01], [-3.39, 7.97, 29.68], [-1.19, 7.64, 29.83], [1.22, 2.56, 30.11], [-1.73, 5.15, 6.52], [0.8, 6.7, 6.78], [-3.46, 6.0, 6.91], [0.91, 8.49, 7.7], [-2.27, 2.1, 7.33], [-4.71, 4.24, 7.85], [-1.53, 11.65, 8.14], [-0.64, 7.69, 8.72], [-2.88, 6.16, 8.99], [-1.52, 1.96, 9.24], [-1.19, 3.92, 9.59], [1.66, 8.65, 9.7], [-3.84, 4.61, 10.0], [-5.67, 5.73, 10.21], [0.3, 7.65, 11.06], [-0.84, 1.75, 11.17], [-1.63, 10.61, 11.53], [-2.62, 5.1, 11.65], [0.21, 9.77, 11.7], [1.85, 7.72, 12.65], [-0.49, 6.21, 12.7], [3.68, 6.87, 12.8], [-1.25, 3.45, 13.25], [-3.43, 3.62, 13.31], [-3.65, 5.56, 14.08], [0.67, 6.76, 14.39], [0.4, 8.9, 14.66], [-0.87, 1.21, 14.73], [-1.51, 9.38, 15.17], [-1.29, 11.39, 15.54], [-2.44, 3.56, 15.79], [-2.63, 5.77, 15.98], [1.7, 7.01, 16.3], [-0.7, 9.11, 17.05], [1.39, 8.86, 17.11], [-5.76, 5.59, 17.59], [-3.87, 4.69, 17.76], [4.52, 6.21, 17.77], [0.64, 7.51, 18.66], [-2.32, 2.85, 18.67], [-0.43, 1.95, 18.84], [-2.41, 4.86, 19.32], [-1.34, 10.79, 19.38], [3.46, 6.71, 20.13], [1.61, 7.95, 20.45], [-3.75, 3.97, 20.64], [-0.74, 8.52, 20.89], [-0.52, 10.53, 21.26], [0.86, 6.32, 21.7], [-1.42, 4.83, 21.77], [-0.68, 0.78, 22.04], [2.63, 8.16, 22.35], [-2.76, 3.92, 23.12], [0.23, 10.27, 23.18], [1.47, 6.85, 23.63], [-0.53, 7.51, 23.73], [-2.87, 6.0, 23.78], [-1.2, 3.93, 24.75], [1.6, 8.6, 24.77], [-0.44, 9.28, 24.82], [-5.35, 6.01, 25.42], [-1.34, 6.03, 25.33], [-0.5, 1.85, 26.28], [-2.39, 2.95, 26.41], [-2.59, 5.01, 26.73], [0.22, 9.85, 26.7], [-4.42, 5.58, 27.22], [1.74, 7.77, 27.71], [-6.13, 5.87, 28.21], [-0.51, 8.31, 27.93], [-1.44, 3.49, 29.52], [-3.18, 5.71, 29.37], [-1.08, 5.48, 29.88], [2.09, 8.25, 29.78], [-0.82, 1.1, 29.24], [0.37, 9.66, 29.68], [2.23, 8.38, 43.88], [0.28, 10.04, 43.67], [-1.61, 11.68, 43.24], [-4.55, 6.24, 42.75], [0.81, 1.62, 42.54], [-2.78, 4.71, 42.87], [-1.04, 3.21, 42.53], [1.18, 3.95, 41.86], [-0.74, 5.6, 41.46], [-2.59, 7.22, 41.25], [-5.27, 6.84, 40.5], [-0.04, 2.34, 40.28], [-1.99, 4.02, 40.03], [0.3, 4.7, 39.29], [-1.54, 6.28, 39.15], [2.06, 3.19, 39.22], [-3.38, 7.87, 39.02], [-3.69, 5.47, 38.34], [-5.63, 7.15, 38.07], [-0.36, 2.61, 37.85], [-0.43, 5.34, 37.07], [0.24, 10.07, 36.86], [-1.7, 11.74, 36.58], [-4.59, 6.27, 35.9], [0.75, 1.66, 35.73], [-2.84, 4.75, 35.69], [-1.07, 3.23, 35.61], [1.19, 3.89, 34.76], [-0.74, 5.59, 34.64], [-2.66, 7.29, 34.43], [-5.29, 6.97, 33.67], [-0.04, 2.34, 33.13], [-1.94, 3.93, 33.16], [0.23, 4.8, 32.31], [-1.71, 6.22, 32.41], [1.93, 3.18, 31.76], [-3.38, 8.0, 32.29], [-4.23, 4.94, 30.58], [-5.49, 6.95, 31.29], [-0.5, 2.33, 30.54], [-0.35, 5.29, 43.88], [-2.3, 6.95, 43.67], [-4.2, 8.58, 43.24], [-1.97, 9.33, 42.75], [3.39, 4.71, 42.54], [-0.2, 7.8, 42.87], [1.54, 6.3, 42.53], [3.76, 7.05, 41.86], [1.84, 8.7, 41.46], [-0.01, 10.31, 41.25], [-2.68, 9.93, 40.5], [2.54, 5.43, 40.28], [0.59, 7.11, 40.03], [2.88, 7.79, 39.29], [1.04, 9.38, 39.15], [4.64, 6.28, 39.22], [-0.8, 10.96, 39.02], [-1.11, 8.57, 38.34], [-3.05, 10.24, 38.07], [2.22, 5.7, 37.85], [2.16, 8.43, 37.07], [-2.35, 6.97, 36.86], [-4.28, 8.65, 36.58], [-2.01, 9.35, 35.92], [3.31, 4.74, 35.73], [-0.26, 7.83, 35.73], [1.49, 6.31, 35.6], [3.78, 7.03, 34.83], [1.84, 8.66, 34.67], [-0.12, 10.4, 34.51], [-2.76, 9.99, 33.7], [2.5, 5.45, 33.33], [0.48, 7.18, 33.13], [2.79, 7.79, 32.26], [1.04, 9.48, 32.54], [4.6, 6.26, 32.28], [-0.78, 11.01, 32.33], [-0.79, 8.9, 31.03], [-2.99, 10.27, 31.32], [2.05, 5.69, 30.91]], "relaxed_positions_A": [[-2.74, 11.33, 6.52], [-5.38, 6.7, 6.78], [2.72, 6.0, 6.91], [1.92, 2.3, 7.7], [-3.28, 8.29, 7.33], [1.47, 4.24, 7.85], [-0.52, 5.46, 8.14], [0.37, 1.51, 8.72], [3.3, 6.16, 8.99], [-2.54, 8.14, 9.24], [-2.2, 10.11, 9.59], [-4.52, 8.65, 9.7], [2.34, 4.61, 10.0], [0.51, 5.73, 10.21], [-5.87, 7.65, 11.06], [-1.85, 7.93, 11.17], [-0.62, 4.43, 11.53], [3.56, 5.1, 11.65], [1.22, 3.58, 11.7], [-4.33, 7.72, 12.65], [-6.66, 6.21, 12.7], [-2.49, 6.87, 12.8], [-2.26, 9.63, 13.25], [2.75, 3.62, 13.31], [2.53, 5.56, 14.08], [-5.51, 6.76, 14.39], [1.41, 2.71, 14.66], [-1.88, 7.4, 14.73], [-0.5, 3.19, 15.17], [-0.28, 5.2, 15.54], [-3.45, 9.75, 15.79], [3.54, 5.77, 15.98], [-4.48, 7.01, 16.3], [0.32, 2.93, 17.05], [-4.79, 8.86, 17.11], [0.42, 5.59, 17.59], [2.31, 4.69, 17.76], [-1.66, 6.21, 17.77], [-5.54, 7.51, 18.66], [-3.33, 9.03, 18.67], [-1.44, 8.13, 18.84], [3.76, 4.86, 19.32], [-0.33, 4.61, 19.38], [-2.72, 6.71, 20.13], [-4.57, 7.95, 20.45], [2.43, 3.97, 20.64], [0.27, 2.34, 20.89], [0.49, 4.35, 21.26], [-5.32, 6.32, 21.7], [-2.43, 11.01, 21.77], [-1.69, 6.97, 22.04], [-3.55, 8.16, 22.35], [-3.77, 10.1, 23.12], [1.24, 4.09, 23.18], [-4.7, 6.85, 23.63], [0.48, 1.33, 23.73], [3.3, 6.0, 23.78], [-2.27, 10.19, 24.79], [-4.57, 8.65, 24.78], [0.63, 3.13, 24.88], [0.85, 5.88, 25.38], [4.83, 6.09, 25.36], [-1.58, 7.96, 26.12], [-3.44, 9.22, 26.46], [3.57, 5.31, 26.96], [1.34, 3.64, 26.85], [1.54, 5.67, 27.31], [-4.3, 7.6, 27.68], [-0.35, 6.0, 27.99], [0.77, 1.88, 28.02], [-2.46, 9.4, 28.3], [2.17, 5.4, 29.21], [-2.75, 11.36, 29.05], [-3.44, 7.91, 29.68], [-1.26, 7.59, 29.84], [1.23, 2.58, 30.11], [-1.73, 5.15, 6.52], [0.8, 6.7, 6.78], [-3.46, 6.0, 6.91], [0.91, 8.49, 7.7], [-2.27, 2.1, 7.33], [-4.71, 4.24, 7.85], [-1.53, 11.65, 8.14], [-0.64, 7.69, 8.72], [-2.88, 6.16, 8.99], [-1.52, 1.96, 9.24], [-1.19, 3.92, 9.59], [1.66, 8.65, 9.7], [-3.84, 4.61, 10.0], [-5.67, 5.73, 10.21], [0.3, 7.65, 11.06], [-0.84, 1.75, 11.17], [-1.63, 10.61, 11.53], [-2.62, 5.1, 11.65], [0.21, 9.77, 11.7], [1.85, 7.72, 12.65], [-0.49, 6.21, 12.7], [3.68, 6.87, 12.8], [-1.25, 3.45, 13.25], [-3.43, 3.62, 13.31], [-3.65, 5.56, 14.08], [0.67, 6.76, 14.39], [0.4, 8.9, 14.66], [-0.87, 1.21, 14.73], [-1.51, 9.38, 15.17], [-1.29, 11.39, 15.54], [-2.44, 3.56, 15.79], [-2.63, 5.77, 15.98], [1.7, 7.01, 16.3], [-0.7, 9.11, 17.05], [1.39, 8.86, 17.11], [-5.76, 5.59, 17.59], [-3.87, 4.69, 17.76], [4.52, 6.21, 17.77], [0.64, 7.51, 18.66], [-2.32, 2.85, 18.67], [-0.43, 1.95, 18.84], [-2.41, 4.86, 19.32], [-1.34, 10.79, 19.38], [3.46, 6.71, 20.13], [1.61, 7.95, 20.45], [-3.75, 3.97, 20.64], [-0.74, 8.52, 20.89], [-0.52, 10.53, 21.26], [0.86, 6.32, 21.7], [-1.42, 4.83, 21.77], [-0.68, 0.78, 22.04], [2.63, 8.16, 22.35], [-2.76, 3.92, 23.12], [0.23, 10.27, 23.18], [1.47, 6.85, 23.63], [-0.53, 7.51, 23.73], [-2.87, 6.0, 23.78], [-1.21, 3.93, 24.73], [1.6, 8.6, 24.77], [-0.44, 9.27, 24.84], [-5.34, 5.99, 25.4], [-1.34, 6.02, 25.37], [-0.5, 1.84, 26.26], [-2.39, 2.94, 26.42], [-2.63, 5.0, 26.7], [0.19, 9.85, 26.71], [-4.44, 5.57, 27.23], [1.73, 7.77, 27.7], [-6.2, 5.86, 28.13], [-0.53, 8.31, 27.97], [-1.41, 3.46, 29.46], [-3.23, 5.63, 29.35], [-1.09, 5.45, 29.87], [2.12, 8.22, 29.76], [-0.81, 1.1, 29.27], [0.35, 9.54, 29.71], [2.25, 8.38, 43.9], [0.3, 10.04, 43.69], [-1.6, 11.67, 43.26], [-4.54, 6.24, 42.77], [0.82, 1.62, 42.56], [-2.76, 4.71, 42.9], [-1.03, 3.21, 42.55], [1.2, 3.95, 41.88], [-0.72, 5.6, 41.48], [-2.57, 7.22, 41.27], [-5.25, 6.84, 40.52], [-0.02, 2.34, 40.31], [-1.98, 4.02, 40.06], [0.32, 4.7, 39.31], [-1.52, 6.28, 39.18], [2.07, 3.19, 39.25], [-3.37, 7.86, 39.04], [-3.68, 5.47, 38.37], [-5.62, 7.15, 38.09], [-0.35, 2.61, 37.88], [-0.41, 5.33, 37.09], [0.25, 10.06, 36.88], [-1.69, 11.74, 36.6], [-4.58, 6.28, 35.9], [0.76, 1.67, 35.74], [-2.83, 4.74, 35.71], [-1.06, 3.23, 35.62], [1.18, 3.9, 34.81], [-0.73, 5.6, 34.65], [-2.67, 7.3, 34.45], [-5.29, 6.96, 33.67], [-0.04, 2.37, 33.17], [-1.96, 3.99, 33.14], [0.23, 4.8, 32.31], [-1.65, 6.32, 32.43], [1.92, 3.15, 31.78], [-3.37, 8.0, 32.28], [-4.28, 4.86, 30.57], [-5.47, 6.91, 31.3], [-0.49, 2.35, 30.56], [-0.34, 5.28, 43.9], [-2.29, 6.95, 43.69], [-4.18, 8.58, 43.26], [-1.95, 9.33, 42.77], [3.4, 4.71, 42.56], [-0.18, 7.8, 42.9], [1.56, 6.3, 42.55], [3.78, 7.04, 41.88], [1.86, 8.69, 41.48], [0.01, 10.31, 41.27], [-2.67, 9.93, 40.52], [2.56, 5.43, 40.31], [0.61, 7.11, 40.06], [2.9, 7.79, 39.31], [1.06, 9.37, 39.18], [4.66, 6.28, 39.25], [-0.78, 10.96, 39.04], [-1.09, 8.56, 38.37], [-3.03, 10.24, 38.09], [2.24, 5.7, 37.88], [2.17, 8.43, 37.09], [-2.33, 6.97, 36.88], [-4.27, 8.65, 36.6], [-2.0, 9.35, 35.91], [3.33, 4.74, 35.73], [-0.23, 7.85, 35.73], [1.51, 6.3, 35.63], [3.79, 7.04, 34.88], [1.87, 8.66, 34.67], [-0.11, 10.42, 34.5], [-2.73, 9.98, 33.69], [2.51, 5.44, 33.36], [0.55, 7.16, 33.14], [2.82, 7.78, 32.25], [1.04, 9.47, 32.53], [4.65, 6.27, 32.36], [-0.79, 10.97, 32.31], [-0.85, 8.77, 31.15], [-3.02, 10.28, 31.33], [2.13, 5.67, 30.96]], "largest_force_eV_per_A": 0.041}, "notes_on_the_results": {"warnings": ["The Fermi level has reached r²SCAN's own conduction band, whose carriers hold it back, so the barriers are less sure. The edges are read just behind the relaxed atoms.", "A negative barrier's size isn't reliable, since the edges were corrected after the charge had settled, and the k-mesh misses the band's extremum. It means that there is little or no barrier, and that the other is about the gap.", "The joined cell has rearranged, moving an atom of Al in CuAl by 1.2 Å, and another search could end elsewhere.", "The crystals have begun to react or mix, and the values include that. These atoms have lost at least half of their shortest bonds to their own crystal, and are bonded to the other: 1 O of In₄Sn₃O₁₂ (from In to Al)."]}, "run_times": ["structure search with the learned potential PET-MAD and D3 (232 atoms): 1,827 s on 16 vCPUs (AMD EPYC).", "r²SCAN+rVV10 potentials and edges of a bulk crystal in our DFT code (38 atoms): 14 s on 16 vCPUs (AMD EPYC).", "HSE06 band edges of a bulk crystal in our DFT code (38 atoms): 17 s on 60 vCPUs (AMD EPYC).", "r²SCAN+rVV10 relaxation of a slab in our DFT code, 7 runs (80 to 232 atoms): 53 to 1,069 s each on 16 vCPUs (AMD EPYC, Intel Xeon).", "r²SCAN+rVV10 single point of a slab in our DFT code, 3 runs (232 atoms): 342 to 409 s each on 60 vCPUs (AMD EPYC, Intel Xeon).", "r²SCAN+rVV10 single point of a slab in our DFT code, 4 runs (80 to 152 atoms): 50 to 348 s each on 16 vCPUs (AMD EPYC)."]}